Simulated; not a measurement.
{"series": "Single impacts of Ar at 25 eV on bare Cu(110), along the normal", "what_changes": "the aim", "about": "These values are gathered from the members' own records, and the series may have further members that aren't given here. A pair of members is compared in the methods that have both. The methods disagree on it if two put it in opposite orders, each by more than any stated margin, and it's otherwise too close to tell if one is within that margin. Signs are counted likewise. A percentage is null where the mean size is within the margin. Agreement between methods doesn't show that they're right.", "quantities": [{"quantity": "the share of its energy that the projectile takes away, in %", "methods_and_checks": ["Each value is from one trajectory of a neutral atom into a slab at rest, by Born–Oppenheimer dynamics in VASP in the functional that is named. In r²SCAN this method passed our check against measured scattering and trapping of noble gases on Pt and W, which doesn't test damage or sputtering. The periodic cells are small, which can change what leaves and the damage. Such cells were tested against much larger ones with Ar, on a learned potential. Where either cell lost an atom off its top, both lost as many in about 70%. The counts of broken bonds differed by 28% of their mean. Bonds are judged by distance."], "members": [{"member": "a point 0.1 Å from the highest Cu atom", "note": "In r²SCAN: The Ar is reflected, and keeps 2.65 eV (10.6% of its energy). Nothing else leaves within 185 fs. The impact reaches the slab's back, so the slab wasn't relaxed. Its own record lists a doubt.", "r²SCAN": 10.6}, {"member": "point 1 of an evenly scattered sequence", "note": "In r²SCAN: The Ar is reflected, and keeps 3.19 eV (12.7% of its energy). Nothing else leaves within 205 fs. Once relaxed, atoms of the slab that have moved by over 1 Å: 1 Cu (it began level with the host's top). The furthest move is 2.20 Å. Bonds between its remaining atoms that are broken: 4 Cu–Cu. New ones: 2 Cu–Cu (2.39 to 2.52 Å).", "r²SCAN": 12.7}]}, {"quantity": "the projectile's greatest depth beneath the host's highest atom, in Å", "methods_and_checks": ["Each value is from one trajectory of a neutral atom into a slab at rest, by Born–Oppenheimer dynamics in VASP in the functional that is named. In r²SCAN this method passed our check against measured scattering and trapping of noble gases on Pt and W, which doesn't test damage or sputtering."], "members": [{"member": "a point 0.1 Å from the highest Cu atom", "note": "Its own record lists a doubt.", "r²SCAN": -1.21}, {"member": "point 1 of an evenly scattered sequence", "r²SCAN": -0.04}]}, {"quantity": "the greatest kinetic energy of any of the slab's atoms, in eV", "methods_and_checks": ["Each value is from one trajectory of a neutral atom into a slab at rest, by Born–Oppenheimer dynamics in VASP in the functional that is named. In r²SCAN this method passed our check against measured scattering and trapping of noble gases on Pt and W, which doesn't test damage or sputtering."], "members": [{"member": "a point 0.1 Å from the highest Cu atom", "note": "Its own record lists a doubt.", "r²SCAN": 19.26}, {"member": "point 1 of an evenly scattered sequence", "r²SCAN": 8.22}]}, {"quantity": "the potential energy at the step with the greatest force on the projectile, in eV", "methods_and_checks": ["Single points in VASP on structures from one r²SCAN trajectory for each member, counted from the slab at rest and the projectile far away. All the methods share those structures, and what an impact leaves is partly chance, so their agreement doesn't make a jump between members a trend. No such energy has been checked against a measurement."], "members": [{"member": "a point 0.1 Å from the highest Cu atom", "note": "Its own record lists a doubt.", "r²SCAN": 15.76, "r²SCAN+rVV10": 15.59, "PBEsol": 15.18, "RPBE": 16.63}, {"member": "point 1 of an evenly scattered sequence", "r²SCAN": 12.7, "r²SCAN+rVV10": 12.45, "PBEsol": 11.97, "RPBE": 14.16}], "agreement": {"margin": 0.2, "all methods": {"on_each_member's_sign": {"agree": 2, "disagree": 0}, "on_each_pair's_order": {"agree": 1, "disagree": 0}}, "r²SCAN+rVV10 against r²SCAN": {"on_each_member's_sign": {"agree": 2, "disagree": 0}, "on_each_pair's_order": {"agree": 1, "disagree": 0}, "mean_difference": -0.21, "mean_absolute_difference_as_percent_of_the_mean_size": 1.5, "mean_absolute_difference_in_changes_between_members_as_percent_of_their_mean_size": 2.6}, "PBEsol against r²SCAN": {"on_each_member's_sign": {"agree": 2, "disagree": 0}, "on_each_pair's_order": {"agree": 1, "disagree": 0}, "mean_difference": -0.655, "mean_absolute_difference_as_percent_of_the_mean_size": 4.6, "mean_absolute_difference_in_changes_between_members_as_percent_of_their_mean_size": 4.9}, "RPBE against r²SCAN": {"on_each_member's_sign": {"agree": 2, "disagree": 0}, "on_each_pair's_order": {"agree": 1, "disagree": 0}, "mean_difference": 1.17, "mean_absolute_difference_as_percent_of_the_mean_size": 8.2, "mean_absolute_difference_in_changes_between_members_as_percent_of_their_mean_size": 19.3}}}]}